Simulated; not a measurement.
{"subject": "Diffusion of the Ni vacancy along the coincidence interface of NiAl(110) with O-terminated α-quartz SiO2(0001)", "series": ["Vacancies, alone or with a guest, diffusing along the coincidence interface of NiAl(110) with O-terminated α-quartz SiO2(0001), in which the moving element changes", "Diffusion of the Ni vacancy along interfaces of NiAl (CsCl type), in which the liner or cap changes"], "method": "Plane-wave PAW r²SCAN, at a cutoff of 540 eV, with no spin–orbit coupling, zero-point energy, tunnelling or entropy. The periodic cell has 320 sites and one defect, 8.6 Å from its images. Its size is fixed, as are the atoms at its second interface, 12.1 Å away through the NiAl and 10.9 Å on the other side. The perfect crystal's cell has 128 sites, and meshes that are about as dense. A learned potential proposed the defect's forms and the hops between them, some of several atoms at once, from 4.5 Å into the NiAl, where heights are negative, to 1.0 Å beyond the interface. An optimiser of ours then relaxed on r²SCAN's forces the forms that might be lowest, and the forms and saddles of the lowest routes, aiming at 0.03 eV/Å, on 2 k-points and with a Gaussian smearing of 0.25 eV. Those runs had no spin. For some lesser hop it found only a path that stays under the route's top, and no saddle. Hops in which atoms pass from site to site in a ring round the cell, or that take an antisite about half its width from the rest of the defect, were left out. Each relaxed hop was traced from end to end, in steps that move no atom by more than about 1 Å, so a short one may have no points but its ends and its top. No frequencies were calculated. Each energy is a single point on 14 k-points, with a search for lower electronic states, extrapolated from a smearing of 0.15 eV. There the program solves a few k-points and interpolates to the rest, and the search's trials take a coarser mesh. The other methods are such single points on r²SCAN's deciding structures, on 14 k-points, scaled to their own volume of NiAl: PBEsol (510 eV, lengths × 0.9993) and RPBE (510 eV, lengths × 1.0186). Lengths, charges and moments are r²SCAN's. A route is a chain of hops that carries the defect on without end, at least partly along the named direction, and its migration barrier is its highest point over that defect's lowest form. Either element could hop into the vacancy, making antisites near it (up to three in the search's starts), so the defect is any such group that lacks one Ni atom, and it travels whole. Routes that need a second vacancy are left out. The clean interface has the crystal's composition, and a strongly bound defect may mean that a real one doesn't. Each migration barrier counts from the lowest state in its own cell, so where the interface binds the mover it can have a higher one than the crystal and still carry more.", "known_errors": "In random cases without a gap, a second search, twice as hard and on another potential, changed the easiest direction's value by 0.03 eV on average (2% of the mean value), and by over 0.1 eV in 4 of 32, and the other direction's by 0.02 eV on average (1% of the mean value), and by over 0.1 eV in 3 of 32. In tests, mostly of metals' grain boundaries, a new search in a cell of about twice the area changed the easiest direction's value by 0.15 eV on average (8% of the mean value), and by over 0.1 eV in 7 of 12, and the other direction's by 0.13 eV on average (6% of the mean value), and by over 0.1 eV in 3 of 11. One ordered boundary or interface at 0 K isn't a real one, which is more disordered and has many routes. ", "lab_check": "This sort missed its lab check, of activation energies along wires' interfaces. Differences between liners or caps were off by 0.39 eV, or 128% of their measured size. Real liners and caps are often amorphous, and ours are crystals.", "clean_interface": {"method": "r²SCAN", "surface_cells_of_wire_and_partner": [15, 8], "angle_between_their_shortest_lattice_vectors_deg": 30.0, "wire_strain_percent": 0, "partner_principal_strains_percent": [2.9, 0.8], "wire_thickness_A": 12.1, "partner_thickness_A": 10.9, "wire_atoms_in_a_full_layer": 30, "wire_atoms_added_at_the_interface": 4, "wires_outer_layers": [{"atoms": 5, "spacing_from_the_partners_first_layer_A": 0.46}, {"atoms": 29, "spacing_from_the_partners_first_layer_A": 2.39}], "pairs_across_the_interface": {"Al-O": {"shortest_A": 1.72, "within_2.24_A": {"pairs_per_nm2": 14.4, "mean_A": 1.88}}, "Al-Si": {"shortest_A": 2.82}, "Ni-O": {"shortest_A": 2.18, "within_2.28_A": {"pairs_per_nm2": 1.1, "mean_A": 2.21}}, "Ni-Si": {"shortest_A": 3.21}}, "work_of_separation_J_m2": 5.68, "parted_face": "The faces keep the interface's own arrangement or number of atoms, so they aren't both perfect.", "work_of_adhesion_against_a_perfect_face_J_m2": 5.0, "work_of_parting_one_layer_within_the_wire_J_m2": 3.37, "bonds_that_the_partners_bare_face_formed_A": {"O-O": [1.44, 1.61, 1.61, 1.61, 1.61, 1.62, 1.62]}, "partner": "Every layer of it has distorted, by 0.31 to 1.19 Å.", "found_by": "learned potentials' searches over translations and the number of the wire's formula units, with the lowest forms relaxed in r²SCAN. The orientation and termination were chosen, and the interface was kept sharp.", "antisites": "The clean interface already has Ni on sites of the crystal's Al (1.3 to 1.6 Å from the plane). Sites here are named by their atoms in the clean cell. So a guest or vacancy in such an atom's place is really on the other sublattice, and its binding includes that antisite's removal, while the other element in its place restores the crystal's order."}, "in_the_perfect_crystal": [{"defect": "the Ni vacancy", "searched": {"PET-MAD": {"starts": 131, "forms": 58, "paths": 58}, "r²SCAN": {"forms": 8, "paths": 1, "further_tops_looked_at": 1}}, "forms": [{"form": "A", "emptiest_Ni_site_before_it_was_emptied": {"neighbours_A": {"Al": [2.48, 2.48, 2.48, 2.48, 2.48, 2.48, 2.48, 2.48], "Ni": [2.86, 2.86, 2.86, 2.86, 2.86, 2.86]}, "next_atom_beyond_those_A": 4.05, "Voronoi_volume_A3": 11.7}, "nearest_atom_to_that_site_now_A": 2.42, "over_the_lowest_form_eV": {"r²SCAN": 0.0}}, {"form": "B", "antisites": ["Al on Ni, 5.0 Å from the empty site", "Ni on Al, 2.5 Å from the empty site"], "element_of_the_empty_site": "Ni", "emptiest_Ni_site_before_it_was_emptied": {"neighbours_A": {"Al": [2.48, 2.48, 2.48, 2.48, 2.48, 2.48, 2.48, 2.48], "Ni": [2.86, 2.86, 2.86, 2.86, 2.86, 2.86]}, "next_atom_beyond_those_A": 4.05, "Voronoi_volume_A3": 11.7}, "nearest_atom_to_that_site_now_A": 2.22, "over_the_lowest_form_eV": {"r²SCAN": 2.16}}, {"form": "C", "antisites": ["Al on Ni, 4.0 Å from the empty site", "Ni on Al, 2.5 Å from the empty site"], "element_of_the_empty_site": "Ni", "emptiest_Ni_site_before_it_was_emptied": {"neighbours_A": {"Al": [2.48, 2.48, 2.48, 2.48, 2.48, 2.48, 2.48, 2.48], "Ni": [2.86, 2.86, 2.86, 2.86, 2.86, 2.86]}, "next_atom_beyond_those_A": 4.05, "Voronoi_volume_A3": 11.7}, "nearest_atom_to_that_site_now_A": 2.24, "over_the_lowest_form_eV": {"r²SCAN": 2.18}}, {"form": "D", "antisites": ["Al on Ni, 5.0 Å from the empty site", "Ni on Al, 4.7 Å from the empty site"], "element_of_the_empty_site": "Ni", "emptiest_Ni_site_before_it_was_emptied": {"neighbours_A": {"Al": [2.48, 2.48, 2.48, 2.48, 2.48, 2.48, 2.48, 2.48], "Ni": [2.86, 2.86, 2.86, 2.86, 2.86, 2.86]}, "next_atom_beyond_those_A": 4.05, "Voronoi_volume_A3": 11.7}, "nearest_atom_to_that_site_now_A": 2.21, "over_the_lowest_form_eV": {"r²SCAN": 2.27}}, {"form": "E", "antisites": ["Al on Ni, 4.0 Å from the empty site", "Ni on Al, 4.7 Å from the empty site"], "element_of_the_empty_site": "Ni", "emptiest_Ni_site_before_it_was_emptied": {"neighbours_A": {"Al": [2.48, 2.48, 2.48, 2.48, 2.48, 2.48, 2.48, 2.48], "Ni": [2.86, 2.86, 2.86, 2.86, 2.86, 2.86]}, "next_atom_beyond_those_A": 4.05, "Voronoi_volume_A3": 11.7}, "nearest_atom_to_that_site_now_A": 2.35, "over_the_lowest_form_eV": {"r²SCAN": 2.28}}, {"form": "F", "antisites": ["Al on Ni, 2.9 Å from the empty site", "Ni on Al, 2.5 Å from the empty site"], "element_of_the_empty_site": "Ni", "emptiest_Ni_site_before_it_was_emptied": {"neighbours_A": {"Al": [2.48, 2.48, 2.48, 2.48, 2.48, 2.48, 2.48, 2.48], "Ni": [2.86, 2.86, 2.86, 2.86, 2.86, 2.86]}, "next_atom_beyond_those_A": 4.05, "Voronoi_volume_A3": 11.7}, "nearest_atom_to_that_site_now_A": 2.31, "over_the_lowest_form_eV": {"r²SCAN": 2.4}}, {"form": "G", "antisites": ["Al on Ni, 2.9 Å from the empty site", "Ni on Al, 4.7 Å from the empty site"], "element_of_the_empty_site": "Ni", "emptiest_Ni_site_before_it_was_emptied": {"neighbours_A": {"Al": [2.48, 2.48, 2.48, 2.48, 2.48, 2.48, 2.48, 2.48], "Ni": [2.86, 2.86, 2.86, 2.86, 2.86, 2.86]}, "next_atom_beyond_those_A": 4.05, "Voronoi_volume_A3": 11.7}, "nearest_atom_to_that_site_now_A": 2.43, "over_the_lowest_form_eV": {"r²SCAN": 2.49}}, {"form": "H", "antisites": ["Al on Ni, 5.0 Å from the empty site", "Ni on Al, 2.5 Å from the empty site"], "element_of_the_empty_site": "Ni", "emptiest_Ni_site_before_it_was_emptied": {"neighbours_A": {"Al": [2.48, 2.48, 2.48, 2.48, 2.48, 2.48, 2.48, 2.48], "Ni": [2.86, 2.86, 2.86, 2.86, 2.86, 2.86]}, "next_atom_beyond_those_A": 4.05, "Voronoi_volume_A3": 11.7}, "nearest_atom_to_that_site_now_A": 2.07, "over_the_lowest_form_eV": {"r²SCAN": 2.59}}], "main_hops": [{"hop": 1, "between_forms": ["A", "A"], "atoms_that_move_A": [["Ni", 2.95]], "Ni_at_the_top": {"neighbours_A": {"Al": [2.23, 2.25, 2.25, 2.27]}, "next_atom_beyond_those_A": 3.16, "Voronoi_volume_A3": 15.3}, "top_over_its_two_ends_eV": {"r²SCAN": [2.79, 2.79]}, "top_over_the_lowest_form_eV": {"r²SCAN": 2.79}}], "lowest_route_in_any_direction": {"hops_in_a_repeat": 1, "repeat_A": 2.86, "highest_hop": 1, "migration_barrier_eV": {"r²SCAN": 2.79, "PBEsol": 2.64, "RPBE": 2.38}}}], "at_the_interface": [{"defect": "the Ni vacancy", "searched": {"PET-MAD": {"starts": 815, "forms": 319, "paths": 402}, "r²SCAN": {"forms": 22, "paths": 13, "further_tops_looked_at": 4}}, "forms": [{"form": "A", "emptiest_Ni_site_before_it_was_emptied": {"height_A": -1.55, "neighbours_A": {"Al": [2.29, 2.31, 2.48, 2.52, 2.61], "Ni": [2.48, 2.59, 2.74]}, "next_atom_beyond_those_A": 2.88, "Voronoi_volume_A3": 14.7}, "nearest_atom_to_that_site_now_A": 2.12, "over_the_lowest_form_eV": {"r²SCAN": 0.0}}, {"form": "B", "emptiest_Ni_site_before_it_was_emptied": {"height_A": -1.55, "neighbours_A": {"Al": [2.29, 2.31, 2.48, 2.52, 2.61], "Ni": [2.48, 2.59, 2.74]}, "next_atom_beyond_those_A": 2.88, "Voronoi_volume_A3": 14.7}, "nearest_atom_to_that_site_now_A": 2.12, "over_the_lowest_form_eV": {"r²SCAN": 0.03}}, {"form": "C", "antisites": ["Al on Ni, 2.5 Å from the empty site", "Ni on Al, 2.3 Å from the empty site"], "atoms_between_sites": ["Al"], "element_of_the_empty_site": "Ni", "emptiest_Ni_site_before_it_was_emptied": {"height_A": -1.55, "neighbours_A": {"Al": [2.29, 2.31, 2.48, 2.52, 2.61], "Ni": [2.48, 2.59, 2.74]}, "next_atom_beyond_those_A": 2.88, "Voronoi_volume_A3": 14.7}, "nearest_atom_to_that_site_now_A": 2.04, "host_atoms_well_off_their_sites": 1, "over_the_lowest_form_eV": {"r²SCAN": 0.15}}, {"form": "D", "antisites": ["Al on Ni, 4.8 Å from the empty site", "Ni on Al, 4.6 Å from the empty site"], "atoms_between_sites": ["Al", "Al", "O"], "element_of_the_empty_site": "Ni", "emptiest_Ni_site_before_it_was_emptied": {"height_A": -1.39, "neighbours_A": {"O": [2.24], "Al": [2.38, 2.42, 2.42, 2.52, 2.64, 2.71], "Ni": [2.67, 2.75]}, "next_atom_beyond_those_A": 2.9, "Voronoi_volume_A3": 13.5}, "nearest_atom_to_that_site_now_A": 2.35, "host_atoms_well_off_their_sites": 2, "over_the_lowest_form_eV": {"r²SCAN": 0.19}}, {"form": "E", "antisites": ["Al on Ni, 2.5 Å from the empty site", "Ni on Al, 2.3 Å from the empty site"], "element_of_the_empty_site": "Ni", "emptiest_Ni_site_before_it_was_emptied": {"height_A": -1.55, "neighbours_A": {"Al": [2.29, 2.31, 2.48, 2.52, 2.61], "Ni": [2.48, 2.59, 2.74]}, "next_atom_beyond_those_A": 2.88, "Voronoi_volume_A3": 14.7}, "nearest_atom_to_that_site_now_A": 2.02, "over_the_lowest_form_eV": {"r²SCAN": 0.21}}, {"form": "F", "emptiest_Ni_site_before_it_was_emptied": {"height_A": -1.39, "neighbours_A": {"O": [2.24], "Al": [2.38, 2.42, 2.42, 2.52, 2.64, 2.71], "Ni": [2.67, 2.75]}, "next_atom_beyond_those_A": 2.9, "Voronoi_volume_A3": 13.5}, "nearest_atom_to_that_site_now_A": 2.33, "host_atoms_well_off_their_sites": 1, "over_the_lowest_form_eV": {"r²SCAN": 0.3}}, {"form": "G", "antisites": ["Al on Ni, 4.8 Å from the empty site", "Ni on Al, 4.6 Å from the empty site"], "atoms_between_sites": ["Al", "Ni", "O", "O"], "element_of_the_empty_site": "Ni", "emptiest_Ni_site_before_it_was_emptied": {"height_A": -1.39, "neighbours_A": {"O": [2.24], "Al": [2.38, 2.42, 2.42, 2.52, 2.64, 2.71], "Ni": [2.67, 2.75]}, "next_atom_beyond_those_A": 2.9, "Voronoi_volume_A3": 13.5}, "nearest_atom_to_that_site_now_A": 2.33, "host_atoms_well_off_their_sites": 3, "over_the_lowest_form_eV": {"r²SCAN": 0.32}}, {"form": "H", "antisites": ["Al on Ni, 2.5 Å from the empty site", "Ni on Al, 4.7 Å from the empty site"], "element_of_the_empty_site": "Ni", "emptiest_Ni_site_before_it_was_emptied": {"height_A": -1.55, "neighbours_A": {"Al": [2.29, 2.31, 2.48, 2.52, 2.61], "Ni": [2.48, 2.59, 2.74]}, "next_atom_beyond_those_A": 2.88, "Voronoi_volume_A3": 14.7}, "nearest_atom_to_that_site_now_A": 2.12, "over_the_lowest_form_eV": {"r²SCAN": 0.32}}, {"form": "I", "emptiest_Ni_site_before_it_was_emptied": {"height_A": -1.39, "neighbours_A": {"O": [2.24], "Al": [2.38, 2.42, 2.42, 2.52, 2.64, 2.71], "Ni": [2.67, 2.75]}, "next_atom_beyond_those_A": 2.9, "Voronoi_volume_A3": 13.5}, "nearest_atom_to_that_site_now_A": 2.3, "host_atoms_well_off_their_sites": 3, "over_the_lowest_form_eV": {"r²SCAN": 0.41}}, {"form": "J", "emptiest_Ni_site_before_it_was_emptied": {"height_A": -1.73, "neighbours_A": {"Al": [2.33, 2.33, 2.39, 2.4, 2.44], "Ni": [2.43, 2.45, 2.62, 2.66, 2.87, 2.93], "O": [2.98]}, "next_atom_beyond_those_A": 3.53, "Voronoi_volume_A3": 11.6}, "nearest_atom_to_that_site_now_A": 2.09, "over_the_lowest_form_eV": {"r²SCAN": 0.44}}, {"form": "K", "emptiest_Ni_site_before_it_was_emptied": {"height_A": -1.33, "neighbours_A": {"Al": [2.41, 2.41, 2.43, 2.45, 2.56, 2.77], "O": [2.46], "Ni": [2.62, 2.73, 2.83, 2.93, 3.05]}, "next_atom_beyond_those_A": 3.35, "Voronoi_volume_A3": 12.8}, "nearest_atom_to_that_site_now_A": 2.35, "over_the_lowest_form_eV": {"r²SCAN": 0.84}}, {"form": "L", "emptiest_Ni_site_before_it_was_emptied": {"height_A": -1.33, "neighbours_A": {"Al": [2.41, 2.41, 2.43, 2.45, 2.56, 2.77], "O": [2.46], "Ni": [2.62, 2.73, 2.83, 2.93, 3.05]}, "next_atom_beyond_those_A": 3.35, "Voronoi_volume_A3": 12.8}, "nearest_atom_to_that_site_now_A": 2.33, "over_the_lowest_form_eV": {"r²SCAN": 0.91}}, {"form": "M", "antisites": ["Al on Ni, 4.2 Å from the empty site", "Ni on Al, 2.6 Å from the empty site"], "element_of_the_empty_site": "Ni", "emptiest_Ni_site_before_it_was_emptied": {"height_A": -1.55, "neighbours_A": {"Al": [2.29, 2.31, 2.48, 2.52, 2.61], "Ni": [2.48, 2.59, 2.74]}, "next_atom_beyond_those_A": 2.88, "Voronoi_volume_A3": 14.7}, "nearest_atom_to_that_site_now_A": 2.1, "over_the_lowest_form_eV": {"r²SCAN": 1.09}}, {"form": "N", "antisites": ["Al on Ni, 2.6 Å from the empty site"], "element_of_the_empty_site": "Al", "emptiest_Al_site_before_it_was_emptied": {"height_A": -0.93, "neighbours_A": {"O": [1.91, 2.0]}, "next_atom_beyond_those_A": 2.55, "Voronoi_volume_A3": 12.9}, "nearest_atom_to_that_site_now_A": 2.24, "over_the_lowest_form_eV": {"r²SCAN": 1.18}}, {"form": "O", "emptiest_Ni_site_before_it_was_emptied": {"height_A": -1.35, "neighbours_A": {"O": [2.18], "Al": [2.42, 2.42, 2.45, 2.45, 2.6], "Ni": [2.54, 2.74, 2.74]}, "next_atom_beyond_those_A": 2.9, "Voronoi_volume_A3": 12.1}, "nearest_atom_to_that_site_now_A": 2.12, "host_atoms_well_off_their_sites": 2, "over_the_lowest_form_eV": {"r²SCAN": 1.35}}, {"form": "P", "antisites": ["Ni on Al, 2.6 Å from the empty site"], "atoms_between_sites": ["Al", "O", "O"], "element_of_the_empty_site": "Ni", "emptiest_Ni_site_before_it_was_emptied": {"height_A": -1.35, "neighbours_A": {"O": [2.18], "Al": [2.42, 2.42, 2.45, 2.45, 2.6], "Ni": [2.54, 2.74, 2.74]}, "next_atom_beyond_those_A": 2.9, "Voronoi_volume_A3": 12.1}, "nearest_atom_to_that_site_now_A": 2.18, "host_atoms_well_off_their_sites": 3, "over_the_lowest_form_eV": {"r²SCAN": 1.39}}], "main_hops": [{"hop": 1, "between_forms": ["I", "A"], "atoms_that_move_A": [["Ni", 2.8]], "Ni_at_the_top": {"height_A": -1.48, "neighbours_A": {"O": [2.02], "Al": [2.17, 2.37]}, "next_atom_beyond_those_A": 2.73, "Voronoi_volume_A3": 16.1}, "top_over_its_two_ends_eV": {"r²SCAN": [1.06, 1.47]}, "top_over_the_lowest_form_eV": {"r²SCAN": 1.47}}, {"hop": 2, "between_forms": ["I", "F"], "atoms_that_move_A": [["Ni", 2.72]], "Ni_at_the_top": {"height_A": -1.39, "neighbours_A": {"Al": [2.17, 2.32], "Ni": [2.44, 2.67, 2.78]}, "next_atom_beyond_those_A": 2.82, "Voronoi_volume_A3": 18.1}, "top_over_its_two_ends_eV": {"r²SCAN": [1.17, 1.28]}, "top_over_the_lowest_form_eV": {"r²SCAN": 1.58}}, {"hop": 3, "between_forms": ["F", "A"], "atoms_that_move_A": [["Ni", 3.1]], "Ni_at_the_top": {"height_A": -1.09, "neighbours_A": {"O": [2.06], "Al": [2.27, 2.28, 2.46]}, "next_atom_beyond_those_A": 3.0, "Voronoi_volume_A3": 18.0}, "top_over_its_two_ends_eV": {"r²SCAN": [1.34, 1.63]}, "top_over_the_lowest_form_eV": {"r²SCAN": 1.63}}, {"hop": 4, "between_forms": ["P", "O"], "atoms_that_move_A": [["Ni", 2.45]], "Ni_at_the_top": {"height_A": -1.35, "neighbours_A": {"Al": [2.36, 2.48, 2.48], "Ni": [2.39, 2.43]}, "next_atom_beyond_those_A": 2.78, "Voronoi_volume_A3": 15.9, "Bader_charge_e": -0.77}, "top_over_its_two_ends_eV": {"r²SCAN": [0.46, 0.51]}, "top_over_the_lowest_form_eV": {"r²SCAN": 1.85}}, {"hop": 5, "between_forms": ["M", "N"], "atoms_that_move_A": [["Ni", 2.63]], "Ni_at_the_top": {"height_A": -1.4, "neighbours_A": {"Al": [2.26], "Ni": [2.36]}, "next_atom_beyond_those_A": 2.6, "Voronoi_volume_A3": 18.7, "Bader_charge_e": -0.55}, "top_over_its_two_ends_eV": {"r²SCAN": [0.88, 0.78]}, "top_over_the_lowest_form_eV": {"r²SCAN": 1.96}}, {"hop": 6, "between_forms": ["K", "J"], "atoms_that_move_A": [["Ni", 2.68], ["Ni", 2.44]], "Ni_at_the_top": {"height_A": -1.58, "neighbours_A": {"Ni": [2.3, 2.34, 2.44], "Al": [2.33, 2.4, 2.43]}, "next_atom_beyond_those_A": 2.73, "Voronoi_volume_A3": 13.5}, "top_over_its_two_ends_eV": {"r²SCAN": [1.24, 1.64]}, "top_over_the_lowest_form_eV": {"r²SCAN": 2.08}}, {"hop": 7, "between_forms": ["L", "P"], "atoms_that_move_A": [["Ni", 2.57], ["Al", 1.9], ["O", 0.99], ["O", 0.93]], "Ni_at_the_top": {"height_A": -1.27, "neighbours_A": {"O": [2.39], "Al": [2.39, 2.46], "Ni": [2.47, 2.47]}, "next_atom_beyond_those_A": 2.83, "Voronoi_volume_A3": 16.0, "Bader_charge_e": -0.43}, "top_over_its_two_ends_eV": {"r²SCAN": [1.24, 0.76]}, "top_over_the_lowest_form_eV": {"r²SCAN": 2.15}}], "lowest_route_along_[001]": {"hops_in_a_repeat": 3, "repeat_A": {"[001]": 8.59, "[1-10]": 0.0}, "highest_hop": 3, "migration_barrier_eV": {"r²SCAN": 1.63, "PBEsol": 1.72, "RPBE": 1.44}}, "lowest_route_along_[1-10]": {"hops_in_a_repeat": 11, "repeat_A": {"[001]": 0.0, "[1-10]": 20.25}, "highest_hop": 7, "migration_barrier_eV": {"r²SCAN": 2.15, "PBEsol": 2.11, "RPBE": 1.97}}}], "result": {"in the perfect crystal": {"migration_barrier_eV": {"r²SCAN": 2.79, "PBEsol": 2.64, "RPBE": 2.38}}, "along [001]": {"migration_barrier_eV": {"r²SCAN": 1.63, "PBEsol": 1.72, "RPBE": 1.44}}, "along [1-10]": {"migration_barrier_eV": {"r²SCAN": 2.15, "PBEsol": 2.11, "RPBE": 1.97}}, "segregation_energy_eV_negative_if_bound": {"r²SCAN": -1.12, "PBEsol": -1.01, "RPBE": -1.06}, "easiest_top_over_the_lowest_state_in_the_perfect_crystal_eV": {"r²SCAN": 0.51, "PBEsol": 0.71, "RPBE": 0.39}, "easiest_direction_less_the_perfect_crystal_eV": {"r²SCAN": -1.16, "PBEsol": -0.92, "RPBE": -0.94}, "agreement": "The methods agree on the sign. In r²SCAN, PBEsol and RPBE the migration barrier is lower along the interface. They span 0.24 eV, or 21% of the largest.", "with_the_segregation_energy_counted": {"about": "That difference plus the segregation energy is the change in the activation energy of the flux that this defect carries, while it's dilute and in equilibrium with the perfect crystal. A strongly bound one soon fills its sites, and then gains less. Another defect may carry more.", "easiest_direction_less_the_perfect_crystal_eV": {"r²SCAN": -2.28, "PBEsol": -1.93, "RPBE": -1.99}, "agreement": "The methods agree on the sign. In r²SCAN, PBEsol and RPBE that flux has a lower activation energy along the interface. They span 0.35 eV, or 15% of the largest."}, "log10_rates": {"about": "The common logarithm of (kT/h) exp(−E/kT), per second, with that migration barrier as E. The prefactor is assumed, and entropies and correlation are left out, so it may be off by a few powers of ten. It's for a defect that is already there.", "at_100_C": {"easiest direction": {"r²SCAN": -9.1, "PBEsol": -10.3, "RPBE": -6.6, "spread": 3.7}, "perfect crystal": {"r²SCAN": -24.8, "PBEsol": -22.8, "RPBE": -19.3, "spread": 5.5}}, "at_400_C": {"easiest direction": {"r²SCAN": 0.9, "PBEsol": 0.3, "RPBE": 2.4, "spread": 2.1}, "perfect crystal": {"r²SCAN": -7.7, "PBEsol": -6.6, "RPBE": -4.7, "spread": 3.0}}}}, "structures": {"of": "the Ni vacancy, at the interface, relaxed in r²SCAN", "cell_A": [[8.5906, 0.0, 0.0], [0.0, 20.2483, 0.0], [-0.2055, -1.1179, 22.9978]], "interface_at_z_A": 11.5, "symbols": "Al Al Al Al Al Al Al Al Al Al Al Al Al Al Al Si Si Si Si Si Si Si Si O O O O O O O O O O O O O O O O Ni Ni Ni Ni Ni Ni Ni Ni Ni Ni Ni Ni Ni Ni Ni Al Al Al Al Al Al Al Al Al Al Al Al Al Al Al Al Al Al Al Al Al Al Al Al Al Al Al Al Al Al Al Al Al Al Al Al Al Al Al Al Al Al Al Al Al Al Al Al Al Al Al Al Al Al Al Al Al Al Al Al Al Al Al Al Al Al Al Al Al Al Al Al Al Al Al O O O O O O O O O O O O O O O O Si Si Si Si Si Si Si Si O O O O O O O O O O O O O O O O Si Si Si Si Si Si Si Si O O O O O O O O O O O O O O O O Si Si Si Si Si Si Si Si O O O O O O O O O O O O O O O O Si Si Si Si Si Si Si Si O O O O O O O O O O O O O O O O Al Al Ni Ni Ni Ni Ni Ni Ni Ni Ni Ni Ni Ni Ni Ni Ni Ni Ni Ni Ni Ni Ni Ni Ni Ni Ni Ni Ni Ni Ni Ni Ni Ni Ni Ni Ni Ni Ni Ni Ni Ni Ni Ni Ni Ni Ni Ni Ni Ni Ni Ni Ni Ni Ni Ni Ni Ni Ni Ni Ni Ni Ni Ni Ni Ni Ni Ni Ni Ni Ni Ni Ni Ni Ni Ni Ni Ni", "lowest_form_A": [[0.32, 1.73, 0.01], [-0.1, 4.44, 22.55], [0.33, 8.46, 22.94], [0.19, 12.48, 23.0], [0.07, 16.78, 22.88], [2.83, 0.67, 22.97], [3.29, 5.0, 22.6], [2.36, 9.73, 21.54], [2.89, 12.56, 22.99], [3.01, 16.68, 22.89], [5.64, 0.66, 22.92], [6.07, 5.73, 0.18], [5.98, 9.55, 0.02], [5.87, 12.32, 22.56], [5.81, 16.92, 22.61], [6.15, -0.82, 20.42], [6.05, 14.71, 20.44], [5.92, 9.85, 20.38], [5.83, 4.63, 20.53], [1.69, 17.09, 20.41], [1.72, 12.2, 20.11], [1.8, 7.1, 20.4], [1.35, 2.23, 20.61], [6.41, 18.18, 21.43], [6.56, 13.49, 21.38], [6.09, 8.53, 21.29], [6.87, 3.85, 21.57], [2.34, 15.92, 21.35], [2.2, 10.68, 20.13], [2.33, 6.0, 21.45], [1.42, 0.97, 21.67], [5.23, 15.69, 21.45], [5.42, 11.06, 21.35], [4.89, 5.3, 21.72], [5.48, 0.41, 21.19], [1.46, 12.82, 21.64], [1.16, 8.38, 21.2], [1.01, 3.58, 21.42], [0.73, 17.83, 21.5], [7.41, 20.07, 0.19], [7.31, 3.6, 0.29], [7.67, 7.64, 0.39], [7.73, 11.6, 0.33], [7.57, 15.77, 0.08], [1.77, 19.88, 0.2], [2.13, 4.27, 0.26], [1.57, 7.4, 0.3], [1.76, 11.62, 0.53], [1.49, 14.75, 22.98], [4.41, 19.92, 0.24], [4.51, 3.78, 0.38], [3.17, 9.55, 0.44], [4.38, 11.6, 0.14], [4.62, 15.63, 0.08], [0.36, 3.67, 2.02], [0.37, 7.72, 2.26], [0.28, 11.74, 2.33], [0.33, 15.74, 1.97], [0.27, 19.83, 2.03], [3.12, 3.61, 2.24], [3.2, 7.75, 2.06], [3.27, 11.71, 2.26], [3.18, 15.75, 1.95], [3.12, 19.82, 2.11], [6.0, 3.68, 2.2], [6.01, 7.66, 2.08], [6.05, 11.73, 2.08], [6.06, 15.77, 1.98], [6.0, 19.87, 2.05], [0.31, 5.68, 4.14], [0.28, 9.73, 4.22], [0.3, 13.77, 4.15], [0.27, 17.79, 3.91], [0.28, 1.62, 4.06], [3.16, 5.67, 4.16], [3.22, 9.73, 4.2], [3.21, 13.77, 4.12], [3.18, 17.79, 3.94], [3.14, 1.61, 4.11], [6.04, 5.67, 4.1], [6.06, 9.72, 4.16], [6.04, 13.78, 4.08], [6.04, 17.8, 3.96], [6.03, 1.62, 4.08], [0.31, 7.72, 6.15], [0.3, 11.78, 6.29], [0.36, 15.78, 6.07], [0.29, 19.85, 6.08], [0.3, 3.68, 6.18], [3.2, 7.71, 6.15], [3.21, 11.77, 6.26], [3.14, 15.79, 6.04], [3.13, 19.86, 6.04], [3.12, 3.66, 6.14], [6.02, 7.7, 6.12], [6.05, 11.79, 6.28], [6.04, 15.79, 6.06], [6.05, 19.85, 6.04], [6.06, 3.65, 6.15], [0.3, 9.74, 8.18], [0.3, 13.78, 8.35], [0.37, 17.83, 7.98], [0.29, 1.64, 8.17], [0.28, 5.74, 8.22], [3.19, 9.75, 8.2], [3.25, 13.8, 8.26], [3.06, 17.84, 7.92], [3.14, 1.63, 8.05], [3.15, 5.69, 8.13], [6.06, 9.73, 8.17], [6.04, 13.91, 8.39], [6.06, 17.82, 7.94], [6.04, 1.59, 8.07], [6.08, 5.68, 8.1], [0.33, 11.74, 10.33], [0.23, 15.96, 10.24], [0.13, -0.31, 10.34], [0.38, 3.62, 10.61], [0.89, 8.1, 12.2], [3.25, 11.61, 10.39], [3.43, 16.23, 11.0], [3.28, -0.37, 10.14], [3.24, 3.7, 10.47], [3.11, 7.69, 10.43], [6.01, 11.56, 10.63], [5.94, 17.7, 11.64], [5.59, 1.08, 11.94], [5.98, 3.66, 10.04], [6.09, 7.68, 10.22], [4.34, 17.14, 12.46], [4.58, 12.37, 11.65], [4.93, 6.83, 13.14], [4.45, 1.67, 13.11], [0.0, 15.32, 11.87], [0.38, 9.52, 13.02], [0.63, 4.2, 12.32], [0.21, -0.43, 12.28], [7.0, 17.25, 12.94], [7.61, 11.58, 11.73], [7.04, 5.59, 12.3], [7.09, 1.51, 12.72], [3.14, 14.59, 11.73], [2.72, 7.98, 12.31], [3.64, 4.11, 12.25], [2.65, 19.12, 13.05], [8.08, 16.1, 13.16], [8.09, 10.84, 13.16], [8.33, 5.2, 13.18], [8.21, 0.63, 13.4], [3.93, 13.5, 12.69], [3.79, 7.82, 13.55], [4.01, 3.13, 13.5], [3.86, 18.24, 13.58], [5.14, 19.19, 13.87], [5.09, 14.28, 13.52], [4.4, 9.25, 14.0], [5.28, 4.15, 13.94], [0.85, 17.11, 13.65], [0.37, 12.0, 13.89], [0.59, 6.62, 13.7], [0.77, 1.6, 13.98], [7.56, 15.05, 14.28], [6.74, 10.45, 13.94], [7.78, 4.59, 14.6], [7.57, -0.26, 14.61], [2.94, 12.69, 13.72], [2.96, 7.17, 14.78], [2.91, 3.05, 14.68], [3.29, 17.4, 14.85], [6.1, -0.67, 15.14], [6.09, 14.55, 14.78], [5.7, 9.65, 14.87], [6.3, 4.38, 15.22], [1.7, 17.24, 15.11], [1.75, 12.15, 14.72], [1.43, 6.92, 15.16], [1.73, 2.06, 15.19], [6.16, 18.28, 16.06], [6.22, 13.14, 15.55], [6.32, 8.3, 15.55], [6.21, 3.08, 16.14], [1.4, 15.86, 15.8], [2.04, 10.72, 15.44], [1.39, 5.64, 16.11], [2.27, 0.71, 15.87], [5.51, 15.68, 15.78], [5.29, 10.68, 16.04], [5.82, 5.7, 16.01], [5.42, 0.56, 15.92], [1.54, 13.24, 15.89], [0.92, 8.3, 15.85], [0.97, 2.96, 16.3], [1.17, 18.51, 15.94], [5.81, 16.9, 16.81], [5.72, 12.09, 16.67], [6.07, 7.16, 16.68], [5.69, 1.78, 16.94], [1.53, 14.58, 16.76], [1.54, 9.64, 16.56], [1.24, 4.34, 17.09], [1.76, -0.49, 16.82], [4.5, 17.08, 17.74], [4.39, 12.61, 17.41], [4.78, 7.52, 17.58], [4.3, 2.15, 17.68], [0.24, 14.59, 17.72], [0.36, 10.26, 17.48], [-0.09, 4.62, 17.97], [0.55, 0.02, 17.74], [7.15, 16.61, 17.66], [6.92, 11.92, 17.71], [7.4, 7.04, 17.6], [6.83, 1.35, 17.97], [2.92, 14.74, 17.58], [2.82, 9.24, 17.44], [2.6, 4.19, 17.99], [3.05, -0.97, 17.64], [8.19, 15.81, 18.58], [8.05, 11.12, 18.52], [7.96, 5.98, 18.68], [8.09, 0.71, 18.74], [3.85, 13.73, 18.43], [3.87, 8.54, 18.44], [3.62, 3.15, 18.74], [3.91, 18.32, 18.61], [5.21, 19.07, 19.16], [5.13, 14.4, 19.15], [4.81, 9.6, 19.2], [4.85, 3.88, 19.51], [0.84, 16.71, 19.08], [0.36, 12.26, 19.26], [0.65, 6.58, 19.43], [0.2, 1.93, 19.52], [7.43, 15.34, 19.9], [7.33, 10.18, 19.63], [6.74, 5.65, 19.69], [7.6, -0.41, 19.79], [2.9, 13.13, 19.57], [3.06, 7.67, 19.55], [2.77, 2.33, 19.84], [2.96, 17.93, 19.85], [5.24, 5.37, 12.28], [1.3, 18.39, 12.23], [7.42, 1.66, 1.99], [7.56, 5.67, 2.06], [7.48, 9.67, 2.05], [7.43, 13.75, 1.94], [7.37, 17.82, 1.77], [1.72, 1.57, 2.05], [1.76, 5.72, 2.18], [1.7, 9.74, 2.32], [1.76, 13.72, 2.11], [1.74, 17.77, 1.9], [4.57, 1.62, 2.06], [4.5, 5.68, 2.06], [4.72, 9.73, 2.19], [4.7, 13.74, 1.84], [4.66, 17.8, 1.84], [7.5, 3.65, 4.1], [7.44, 7.68, 4.1], [7.43, 11.78, 4.25], [7.46, 15.78, 4.01], [7.46, 19.83, 4.04], [1.68, 3.65, 4.16], [1.8, 7.71, 4.16], [1.77, 11.75, 4.27], [1.75, 15.77, 3.96], [1.68, 19.83, 4.05], [4.59, 3.64, 4.15], [4.61, 7.67, 4.07], [4.66, 11.75, 4.24], [4.62, 15.79, 3.99], [4.6, 19.82, 4.04], [7.49, 5.69, 6.14], [7.46, 9.74, 6.18], [7.48, 13.79, 6.27], [7.5, 17.79, 5.97], [7.49, 1.63, 6.12], [1.71, 5.71, 6.17], [1.76, 9.76, 6.21], [1.75, 13.75, 6.25], [1.71, 17.83, 5.88], [1.68, 1.63, 6.12], [4.61, 5.65, 6.15], [4.63, 9.74, 6.23], [4.63, 13.79, 6.2], [4.58, 17.84, 5.99], [4.6, 1.65, 6.1], [7.44, 7.71, 8.1], [7.38, 11.82, 8.41], [7.59, 15.84, 8.04], [7.48, 19.86, 8.1], [7.54, 3.67, 8.22], [1.79, 7.74, 8.12], [1.8, 11.82, 8.32], [1.77, 15.74, 8.28], [1.69, 19.88, 8.17], [1.72, 3.68, 8.26], [4.6, 7.7, 8.15], [4.66, 11.79, 8.33], [4.49, 15.86, 8.02], [4.58, 19.85, 7.98], [4.54, 3.66, 8.11], [7.48, 9.59, 10.04], [7.48, 17.92, 9.79], [7.38, 1.7, 10.04], [0.32, 7.64, 10.05], [1.7, 9.72, 10.05], [1.9, 13.71, 10.21], [1.76, 17.86, 10.02], [1.8, 1.65, 10.0], [1.77, 5.67, 10.02], [4.66, 9.62, 10.04], [6.0, 16.01, 9.81], [5.92, 19.81, 10.14], [4.58, 1.68, 9.9], [4.65, 5.74, 9.96], [4.53, 17.87, 9.69], [7.4, 5.62, 10.14]], "top_of_the_easiest_route_A": [[0.32, 1.73, 0.01], [-0.1, 4.44, 22.55], [0.33, 8.46, 22.94], [0.19, 12.48, 23.0], [0.07, 16.78, 22.88], [2.83, 0.67, 22.97], [3.29, 5.0, 22.6], [2.36, 9.73, 21.54], [2.89, 12.56, 22.99], [3.01, 16.68, 22.89], [5.64, 0.66, 22.92], [6.07, 5.73, 0.18], [5.98, 9.55, 0.02], [5.87, 12.32, 22.56], [5.81, 16.92, 22.61], [6.15, -0.82, 20.42], [6.05, 14.71, 20.44], [5.92, 9.85, 20.38], [5.83, 4.63, 20.53], [1.69, 17.09, 20.41], [1.72, 12.2, 20.11], [1.8, 7.1, 20.4], [1.35, 2.23, 20.61], [6.41, 18.18, 21.43], [6.56, 13.49, 21.38], [6.09, 8.53, 21.29], [6.87, 3.85, 21.57], [2.34, 15.92, 21.35], [2.2, 10.68, 20.13], [2.33, 6.0, 21.45], [1.42, 0.97, 21.67], [5.23, 15.69, 21.45], [5.42, 11.06, 21.35], [4.89, 5.3, 21.72], [5.48, 0.41, 21.19], [1.46, 12.82, 21.64], [1.16, 8.38, 21.2], [1.01, 3.58, 21.42], [0.73, 17.83, 21.5], [7.41, 20.07, 0.19], [7.31, 3.6, 0.29], [7.67, 7.64, 0.39], [7.73, 11.6, 0.33], [7.57, 15.77, 0.08], [1.77, 19.88, 0.2], [2.13, 4.27, 0.26], [1.57, 7.4, 0.3], [1.76, 11.62, 0.53], [1.49, 14.75, 22.98], [4.41, 19.92, 0.24], [4.51, 3.78, 0.38], [3.17, 9.55, 0.44], [4.38, 11.6, 0.14], [4.62, 15.63, 0.08], [0.36, 3.68, 2.02], [0.37, 7.74, 2.26], [0.28, 11.75, 2.34], [0.32, 15.75, 1.96], [0.27, 19.84, 2.03], [3.12, 3.62, 2.24], [3.19, 7.76, 2.06], [3.27, 11.73, 2.27], [3.17, 15.76, 1.94], [3.12, 19.84, 2.11], [6.0, 3.69, 2.2], [6.0, 7.68, 2.08], [6.05, 11.74, 2.09], [6.06, 15.78, 1.97], [6.0, 19.89, 2.04], [0.31, 5.7, 4.14], [0.28, 9.76, 4.22], [0.29, 13.8, 4.13], [0.27, 17.81, 3.9], [0.28, 1.65, 4.05], [3.16, 5.7, 4.16], [3.22, 9.76, 4.21], [3.22, 13.79, 4.1], [3.18, 17.82, 3.93], [3.14, 1.63, 4.1], [6.03, 5.69, 4.1], [6.06, 9.75, 4.17], [6.02, 13.8, 4.07], [6.04, 17.83, 3.94], [6.03, 1.65, 4.08], [0.3, 7.76, 6.15], [0.3, 11.81, 6.32], [0.34, 15.83, 6.01], [0.28, 19.9, 6.07], [0.3, 3.72, 6.18], [3.2, 7.75, 6.15], [3.18, 11.81, 6.31], [3.15, 15.84, 6.0], [3.13, 19.91, 6.04], [3.12, 3.7, 6.14], [6.02, 7.74, 6.12], [6.05, 11.84, 6.32], [6.01, 15.83, 6.04], [6.04, 19.9, 6.02], [6.06, 3.7, 6.15], [0.29, 9.78, 8.19], [0.3, 13.9, 8.15], [0.36, 17.92, 7.96], [0.29, 1.68, 8.16], [0.28, 5.78, 8.22], [3.17, 9.81, 8.19], [3.17, 13.87, 8.29], [3.09, 17.91, 7.91], [3.14, 1.68, 8.04], [3.14, 5.72, 8.13], [6.06, 9.82, 8.17], [6.03, 13.97, 8.39], [6.02, 17.87, 7.9], [6.04, 1.65, 8.07], [6.07, 5.71, 8.11], [0.26, 11.45, 10.43], [0.22, 16.16, 10.14], [0.14, -0.28, 10.33], [0.38, 3.63, 10.63], [0.9, 8.06, 12.22], [3.26, 11.53, 10.42], [3.49, 16.26, 11.05], [3.29, -0.32, 10.14], [3.23, 3.72, 10.49], [3.12, 7.66, 10.46], [5.98, 11.54, 10.67], [5.99, 17.73, 11.63], [5.61, 1.12, 11.94], [5.98, 3.67, 10.04], [6.05, 7.64, 10.23], [4.4, 17.19, 12.46], [4.48, 12.39, 11.63], [4.95, 6.83, 13.17], [4.46, 1.68, 13.11], [0.06, 15.28, 11.74], [0.36, 9.44, 13.11], [0.63, 4.18, 12.34], [0.22, -0.44, 12.27], [7.07, 17.17, 12.88], [7.52, 11.41, 11.81], [7.04, 5.58, 12.31], [7.1, 1.52, 12.73], [3.22, 14.72, 11.87], [2.72, 7.96, 12.34], [3.64, 4.12, 12.27], [2.66, 19.11, 13.09], [8.16, 16.03, 13.09], [8.08, 10.76, 13.25], [8.32, 5.18, 13.2], [8.24, 0.63, 13.4], [3.93, 13.54, 12.72], [3.79, 7.81, 13.57], [4.01, 3.13, 13.51], [3.9, 18.25, 13.59], [5.18, 19.19, 13.87], [5.17, 14.19, 13.54], [4.39, 9.25, 14.03], [5.29, 4.14, 13.95], [0.91, 17.04, 13.59], [0.38, 11.96, 13.88], [0.6, 6.6, 13.71], [0.8, 1.6, 13.98], [7.64, 14.96, 14.2], [6.75, 10.43, 14.08], [7.78, 4.59, 14.62], [7.6, -0.26, 14.62], [2.93, 12.72, 13.74], [2.96, 7.16, 14.8], [2.93, 3.04, 14.7], [3.32, 17.36, 14.84], [6.13, -0.67, 15.14], [6.18, 14.5, 14.77], [5.67, 9.63, 14.95], [6.3, 4.37, 15.24], [1.73, 17.21, 15.07], [1.76, 12.14, 14.73], [1.43, 6.91, 15.18], [1.74, 2.05, 15.2], [6.19, 18.28, 16.06], [6.3, 13.12, 15.6], [6.28, 8.28, 15.61], [6.22, 3.07, 16.15], [1.4, 15.84, 15.78], [2.04, 10.71, 15.45], [1.38, 5.62, 16.13], [2.27, 0.7, 15.88], [5.62, 15.67, 15.75], [5.24, 10.67, 16.09], [5.8, 5.68, 16.04], [5.43, 0.56, 15.92], [1.52, 13.21, 15.91], [0.92, 8.28, 15.87], [0.97, 2.94, 16.31], [1.19, 18.49, 15.88], [5.85, 16.89, 16.8], [5.72, 12.09, 16.7], [6.05, 7.13, 16.72], [5.7, 1.77, 16.95], [1.52, 14.57, 16.76], [1.54, 9.63, 16.57], [1.24, 4.32, 17.1], [1.76, -0.53, 16.8], [4.52, 17.06, 17.72], [4.39, 12.66, 17.39], [4.77, 7.48, 17.63], [4.31, 2.13, 17.69], [0.23, 14.59, 17.72], [0.37, 10.25, 17.5], [-0.09, 4.6, 17.99], [0.55, -0.04, 17.73], [7.17, 16.63, 17.67], [6.9, 11.89, 17.76], [7.4, 7.01, 17.61], [6.85, 1.33, 17.97], [2.9, 14.75, 17.58], [2.83, 9.23, 17.45], [2.61, 4.17, 17.99], [3.05, -1.01, 17.61], [8.2, 15.81, 18.58], [8.06, 11.1, 18.54], [7.97, 5.96, 18.69], [8.1, 0.68, 18.74], [3.84, 13.75, 18.43], [3.87, 8.54, 18.46], [3.63, 3.14, 18.75], [3.92, 18.3, 18.59], [5.21, 19.06, 19.15], [5.12, 14.41, 19.15], [4.82, 9.61, 19.2], [4.86, 3.88, 19.5], [0.85, 16.71, 19.08], [0.36, 12.25, 19.26], [0.66, 6.57, 19.42], [0.23, 1.91, 19.5], [7.43, 15.34, 19.91], [7.35, 10.17, 19.65], [6.76, 5.65, 19.71], [7.6, -0.42, 19.8], [2.9, 13.13, 19.56], [3.06, 7.69, 19.58], [2.78, 2.33, 19.86], [2.97, 17.91, 19.84], [5.24, 5.38, 12.3], [1.34, 18.41, 12.21], [7.42, 1.67, 1.99], [7.55, 5.68, 2.07], [7.48, 9.68, 2.05], [7.42, 13.75, 1.93], [7.38, 17.83, 1.77], [1.72, 1.59, 2.04], [1.76, 5.73, 2.18], [1.7, 9.76, 2.32], [1.76, 13.72, 2.1], [1.73, 17.78, 1.9], [4.56, 1.63, 2.05], [4.49, 5.7, 2.06], [4.72, 9.74, 2.19], [4.7, 13.75, 1.83], [4.66, 17.81, 1.83], [7.49, 3.68, 4.1], [7.43, 7.71, 4.1], [7.42, 11.81, 4.27], [7.45, 15.8, 3.99], [7.46, 19.86, 4.03], [1.68, 3.68, 4.15], [1.8, 7.74, 4.17], [1.77, 11.78, 4.29], [1.75, 15.79, 3.94], [1.68, 19.85, 4.06], [4.59, 3.67, 4.15], [4.61, 7.7, 4.07], [4.65, 11.77, 4.27], [4.62, 15.82, 3.97], [4.59, 19.85, 4.03], [7.48, 5.74, 6.15], [7.46, 9.77, 6.17], [7.43, 13.84, 6.2], [7.49, 17.84, 5.95], [7.48, 1.68, 6.12], [1.71, 5.76, 6.17], [1.74, 9.78, 6.2], [1.77, 13.81, 6.19], [1.7, 17.87, 5.89], [1.68, 1.67, 6.12], [4.6, 5.69, 6.15], [4.62, 9.79, 6.24], [4.61, 13.82, 6.21], [4.57, 17.89, 5.96], [4.6, 1.7, 6.09], [7.42, 7.75, 8.11], [7.39, 11.92, 8.53], [7.57, 15.92, 7.98], [7.46, 19.92, 8.08], [7.54, 3.7, 8.22], [1.79, 7.78, 8.12], [1.76, 11.93, 8.5], [1.7, 19.93, 8.16], [1.72, 3.71, 8.25], [4.59, 7.74, 8.15], [4.63, 11.86, 8.37], [4.45, 15.88, 8.03], [4.58, 19.9, 7.98], [4.53, 3.7, 8.11], [7.41, 9.52, 10.04], [8.88, 13.72, 10.41], [7.42, 18.01, 9.74], [7.38, 1.72, 10.03], [0.32, 7.64, 10.06], [1.75, 9.66, 10.07], [1.74, 15.87, 8.1], [1.82, 17.9, 10.0], [1.8, 1.68, 10.0], [1.76, 5.67, 10.02], [4.65, 9.6, 10.02], [6.02, 16.05, 9.79], [5.92, 19.86, 10.14], [4.57, 1.72, 9.9], [4.63, 5.73, 9.96], [4.55, 17.91, 9.69], [7.41, 5.61, 10.14]]}, "run_times": ["search for forms and paths on the learned potential PET-MAD (319 atoms): 27,279 s on 32 vCPUs (AMD EPYC).", "r²SCAN relaxations of forms, paths and saddles in the DFT code, 35 runs (319 atoms): 370 to 5,226 s each on 16 vCPUs (AMD EPYC 9755, Intel Xeon, Intel Xeon 6975P-C, Intel Xeon Platinum 8488C).", "search for forms and paths on the learned potential PET-MAD, 7 runs (127 to 319 atoms): 4 to 2,716 s each on 8 vCPUs (AMD EPYC, Intel Xeon).", "r²SCAN single point, with a search for lower electronic states, in the DFT code, 23 runs (319 atoms): 95 to 135 s each on one H100.", "PBEsol stresses of the perfect crystal, for its lattice, in the DFT code (2 atoms): 5 s on 16 vCPUs (AMD EPYC).", "PBEsol single point, with a search for lower electronic states, in the DFT code, 5 runs (319 atoms): 41 to 49 s each on one H100.", "RPBE stresses of the perfect crystal, for its lattice, in the DFT code (2 atoms): 7 s on 16 vCPUs (AMD EPYC).", "RPBE single point, with a search for lower electronic states, in the DFT code, 5 runs (319 atoms): 44 to 49 s each on one H100.", "r²SCAN single point, with a search for lower electronic states, in the DFT code, 11 runs (127 to 320 atoms): 32 to 96 s each on one H200.", "PBEsol single point, with a search for lower electronic states, in the DFT code, 4 runs (127 to 320 atoms): 19 to 37 s each on one H200.", "RPBE single point, with a search for lower electronic states, in the DFT code, 4 runs (127 to 320 atoms): 20 to 40 s each on one H200.", "r²SCAN relaxations of forms, paths and saddles in the DFT code, 6 runs (127 atoms): 260 to 637 s each on 8 vCPUs (AMD EPYC)."]}